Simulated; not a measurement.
{"material": "amorphous Ta₄₂Si₃₁Al₂₇ oxide", "family": "silicate, aluminate and oxynitride glasses", "design": {"Al": 27, "Mg": 0, "Sr": 0, "La": 0, "Y": 0, "Sc": 0, "Ta": 42, "Ti": 0, "nitrogen": 0}, "nominal_atomic_percent": {"Ta": 13.66, "Si": 10.08, "Al": 8.78, "O": 67.48}, "method": "One small cell of this glass, which a learned potential quenched from the melt. r²SCAN in the DFT code relaxed the atoms without spin, in a cell whose volume the potential had set, and HSE06 was run on the result. A gap lies between a cell's highest filled and lowest empty levels at Γ, so tail and defect states count. The formation energy is from the elements' crystals and O₂ and N₂ molecules, with no correction. The quench is many orders of magnitude faster than any real melt's, and the glass has no hydrogen or pores, so a deposited film may be denser or lighter. This composition may crystallise or unmix when it is really melted.", "check_against_measurements": "None of these values has been checked against measurements.", "atoms_in_the_cell": {"Al": 7, "O": 54, "Si": 8, "Ta": 11}, "shows_crystalline_order": false, "formation_energy_ev_per_atom": -2.96, "r2scan_gap_ev": 3.624, "hse06_gap_ev": 4.748, "relaxation": {"converged": true, "steps": 9, "energy_change_ev": -0.295, "largest_force_left_ev_per_angstrom": 0.025}, "structure_from_the_learned_potential": {"cubic_cell_side_angstrom": 10.698, "positions_angstrom": {"Al": [[2.443, 8.218, 9.575], [4.483, 6.715, 3.056], [2.393, 8.473, 2.276], [0.229, 6.809, 7.487], [1.187, 0.779, 6.486], [5.036, 9.886, 3.377], [7.553, 3.139, 7.178]], "O": [[9.355, 3.091, 4.341], [1.963, 9.854, 9.748], [0.61, 10.597, 5.105], [6.538, 4.817, 7.036], [0.876, 2.479, 6.086], [10.178, 0.227, 10.202], [3.789, 3.579, 8.756], [6.785, 2.503, 5.704], [2.295, 7.715, 0.65], [2.821, 5.228, 10.599], [8.492, 3.38, 10.441], [1.685, 10.068, 2.247], [6.671, 9.406, 3.375], [0.537, 4.038, 9.794], [9.316, 9.162, 3.395], [5.939, 2.749, 0.512], [7.508, 1.006, 10.027], [4.202, 8.218, 9.189], [7.812, 2.402, 2.609], [8.873, 4.24, 6.62], [4.07, 8.478, 2.815], [5.32, 3.351, 3.331], [7.898, 7.428, 2.193], [5.936, 5.706, 9.847], [9.126, 6.72, 7.411], [4.992, 6.613, 4.741], [7.905, 7.632, 4.938], [0.54, 5.78, 1.152], [0.647, 5.101, 7.141], [4.519, 10.437, 4.912], [7.43, 5.135, 4.572], [1.706, 1.696, 9.56], [7.8, 9.566, 8.319], [5.234, 10.147, 7.498], [0.206, 0.278, 7.901], [10.174, 1.022, 2.792], [0.415, 7.646, 5.957], [3.109, 2.789, 0.982], [6.455, 7.37, 7.34], [10.141, 3.458, 1.832], [6.626, 8.343, 10.353], [3.703, 8.4, 6.361], [4.141, 5.922, 7.247], [2.924, 6.095, 2.455], [8.574, 5.92, 0.15], [4.82, 0.572, 2.259], [8.56, 1.756, 7.668], [5.614, 6.201, 1.833], [2.542, 6.345, 5.178], [0.257, 5.422, 4.47], [1.159, 7.93, 3.483], [6.512, 3.137, 8.713], [2.783, 0.23, 6.815], [1.226, 7.325, 8.77]], "Si": [[2.119, 6.104, 1.051], [3.887, 6.849, 5.911], [7.885, 8.394, 3.498], [4.017, 10.027, 6.367], [0.929, 0.281, 9.414], [9.445, 2.436, 2.848], [1.063, 6.85, 4.742], [7.146, 2.572, 10.129]], "Ta": [[0.218, 10.091, 3.416], [9.926, 4.579, 0.326], [2.367, 3.418, 9.985], [7.092, 3.388, 4.141], [10.605, 4.049, 5.821], [5.907, 8.698, 8.538], [4.723, 2.341, 1.846], [5.205, 4.846, 8.407], [7.736, 6.294, 6.283], [6.944, 6.799, 0.664], [8.816, 0.321, 8.796]]}}, "structure_relaxed_by_dft": {"cubic_cell_side_angstrom": 10.698, "positions_angstrom": {"Al": [[2.451, 8.216, 9.55], [4.507, 6.717, 3.053], [2.427, 8.45, 2.288], [0.211, 6.825, 7.493], [1.197, 0.799, 6.466], [5.049, 9.902, 3.443], [7.542, 3.153, 7.163]], "O": [[9.262, 3.072, 4.351], [1.989, 9.86, 9.699], [0.744, 10.595, 5.045], [6.5, 4.803, 7.003], [0.84, 2.489, 6.063], [10.179, 0.173, 10.163], [3.781, 3.56, 8.782], [6.775, 2.483, 5.698], [2.335, 7.701, 0.634], [2.82, 5.141, 0.002], [8.546, 3.378, 10.405], [1.717, 10.042, 2.214], [6.692, 9.459, 3.6], [0.568, 4.013, 9.897], [9.334, 9.173, 3.404], [5.989, 2.761, 0.465], [7.534, 1.003, 9.99], [4.205, 8.187, 9.122], [7.787, 2.339, 2.575], [8.823, 4.302, 6.581], [4.113, 8.492, 2.831], [5.323, 3.304, 3.285], [7.775, 7.567, 2.179], [5.899, 5.742, 9.789], [9.087, 6.725, 7.429], [4.963, 6.614, 4.745], [7.996, 7.568, 4.927], [0.55, 5.802, 1.173], [0.601, 5.104, 7.142], [4.428, 10.512, 4.915], [7.404, 5.106, 4.538], [1.686, 1.687, 9.542], [7.806, 9.578, 8.314], [5.24, 10.129, 7.485], [0.189, 0.273, 7.865], [10.21, 1.035, 2.787], [0.371, 7.661, 5.967], [3.153, 2.673, 0.999], [6.433, 7.369, 7.292], [10.118, 3.481, 1.9], [6.608, 8.335, 10.35], [3.683, 8.425, 6.326], [4.117, 5.951, 7.26], [2.91, 6.163, 2.492], [8.563, 5.908, 0.226], [4.892, 0.541, 2.247], [8.587, 1.789, 7.634], [5.595, 6.162, 1.798], [2.496, 6.353, 5.217], [0.234, 5.433, 4.478], [1.16, 7.972, 3.509], [6.532, 3.148, 8.698], [2.773, 0.248, 6.9], [1.228, 7.32, 8.761]], "Si": [[2.134, 6.113, 1.077], [3.855, 6.872, 5.905], [7.902, 8.442, 3.547], [3.995, 10.051, 6.381], [0.917, 0.252, 9.378], [9.392, 2.4, 2.866], [1.033, 6.875, 4.755], [7.201, 2.576, 10.086]], "Ta": [[0.262, 10.091, 3.388], [9.947, 4.581, 0.402], [2.404, 3.354, 10.039], [7.11, 3.361, 4.152], [10.583, 4.073, 5.822], [5.908, 8.683, 8.514], [4.814, 2.29, 1.808], [5.18, 4.86, 8.376], [7.733, 6.285, 6.282], [6.935, 6.806, 0.668], [8.83, 0.334, 8.747]]}}, "run_times": ["a learned potential's quench at 7 K/ps in LAMMPS, 4 melts to a run, 4 runs (399 to 403 atoms): 3,178 to 4,094 s each on 4 vCPUs (AMD EPYC).", "a learned potential's quench of 6 small cells in LAMMPS (80 atoms): 231 s on 4 vCPUs (AMD EPYC).", "r²SCAN relaxation, 6 runs (80 atoms): 35 to 145 s each on 16 vCPUs (AMD EPYC).", "r²SCAN single point, 6 runs (80 atoms): 7 to 10 s each on 16 vCPUs (AMD EPYC, Intel Xeon).", "HSE06 single point, 6 runs (80 atoms): 14 to 30 s each on 16 vCPUs (AMD EPYC, Intel Xeon)."]}